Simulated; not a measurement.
{"property": "the binding of an adsorbed atom to a step, and its effect on the step's energy", "crystal": "fcc Pt", "terrace": "(111)", "step": "the A step (close-packed, with a square microfacet)", "guest": "H", "series": ["Adsorbed atoms at the A step (close-packed, with a square microfacet) on Pt(111), by the guest", "H adsorbed at steps, by the surface and its step"], "method": "Plane-wave PAW DFT in VASP 6.6.1, in r²SCAN+rVV10, PBEsol and RPBE, with the datasets H and Pt (made for PBE), a cutoff of 400 eV and 0.3 eV of first-order Methfessel–Paxton smearing, from which the energies are extrapolated to none. In rVV10, b is 11.95. PBEsol relaxed the atoms, keeping their symmetry, until no force passed 0.020 eV/Å, with rough real-space projectors and 8 k-points in the whole zone. Each method's energy is a single point on that structure, stretched to the method's own bulk lattice, on 16 k-points in PBEsol and as dense a mesh in the others. The runs have no spin. There is no spin–orbit, zero-point or thermal term. No reconstruction was tried, though some real faces and edges have one. The slab is a (557) vicinal face of 84 atoms, about 5 layers thick with its lowest 42 atoms held, whose terraces are 13.6 Å wide. It has one guest in each 8.3 Å along the steps. All sites share that cell and k-mesh, and the single points have a dipole correction. RPBE's lattice gives it another mesh, of 15 points, so part of its difference from PBEsol may come from that.", "definitions": "The guest was relaxed from 4 hollow, bridge and top sites in the terrace's middle, and from 7 at the step: the hollows beside its edge or its foot, which is the lower terrace's first bare row, and the edge's bridges and tops. Starts that ended alike are listed once, and one that slid to a repeat of a terrace's site nearer to a step is left out, though it can lie lower. Up to three sites at each place, within 0.15 eV of its lowest, then had each method's single point. No vibrations were calculated, so some sites may be saddles. Sites under the surface, at kinks or in place of a host's atom weren't tried, and may lie lower. The binding is the lowest energy in the terrace's middle less the lowest at the step, so a positive one means that the guest gathers at steps. The ratio of occupancies is the Boltzmann factor of that alone, for dilute guests in equilibrium. The change in the step's energy is for moving one guest from the terraces to each 8.3 Å of step. Distances are PBEsol's, with the edge and the terrace's plane taken at the unrelaxed sites, and neighbours' coordinates are along the step, across it towards the lower terrace, and up from the terrace. A change in the work function is from the clean slab's, is converged only to about 0.04 eV, and is left out where a run's density hadn't settled enough for that.", "known_errors": "This method missed our check against 30 observations of whether a guest gathers at steps, which asked it to beat always guessing steps. The sign of r²SCAN+rVV10's binding was right in 27 of the 29 that it was run on, and PBEsol's and RPBE's in 28 of 30, exactly as many as by that guess. Every wrong sign was that of a binding within about 0.06 eV of zero, and r²SCAN+rVV10's for Fe in Pt compared unlike magnetic states. The test is weak: only two of the observed guests stay on terraces, several were seen as rows and not as single atoms, and it doesn't test the binding's size. Those counts are for our usual k-mesh. On a denser one, r²SCAN+rVV10's binding of S on Cu(100) goes from just under zero to 0.02 eV, which makes that sign wrong too. The cell's size is the largest numerical error that we found. In PBEsol tests of guests on Cu, Mo and Ru, terraces about 1.5 times as wide moved the binding by 0.01 to 0.12 eV, which is 5 to 40% of those over 0.1 eV. From five to seven layers, that of Cu in Mo ranged from 0.30 to 0.35 eV. From five to eight, that of In in Cu fell from 0.13 to 0.09 eV, though on a denser k-mesh only from 0.11 to 0.10. Denser meshes moved four guests' bindings by at most 0.02 eV (17%), but that of S on a thinner slab of Cu(100) from 0.03 to 0.06 eV. For 40 guests on Cu and Ag that we chose for their sensitivity to the mesh, one 1.4 times as dense each way as our usual one moved the bindings by a median of 0.03 eV and by at most 0.05 eV, and those over 0.1 eV by 4 to 30%. On Al, a mesh 1.7 times as dense each way as our usual one moved them by up to 0.05 eV, which took that of Ag from 0.25 to 0.20 eV (20%). Relaxing in each method moved those of In and O on Cu, which have no spin, by under 0.01 eV (5%). In r²SCAN+rVV10 it lowered that of Mo in Cu, whose moment differs between methods, by 0.03 eV (19%). Randomly moved starts found no lower site in four cases.", "binding_to_the_step_eV": {"r²SCAN+rVV10": 0.15, "PBEsol": 0.19, "RPBE": 0.16}, "agreement": "The methods agree on its sign, and their range is 20% of their mean.", "lowest_at_the_step": {"r²SCAN+rVV10": "site 4", "PBEsol": "site 4", "RPBE": "site 4"}, "check_of_the_k_mesh": "On the relaxations' mesh, which is about 1.5 times as coarse each way, PBEsol's binding changes by +5 meV (3%), and its energies relative to the terrace by up to 5 meV. The values' own mesh usually errs by much less.", "log10_of_the_ratio_of_the_best_step_site's_occupancy_to_the_best_terrace_site's": {"25 °C": {"r²SCAN+rVV10": 2.6, "PBEsol": 3.2, "RPBE": 2.6}, "200 °C": {"r²SCAN+rVV10": 1.6, "PBEsol": 2.0, "RPBE": 1.7}, "400 °C": {"r²SCAN+rVV10": 1.1, "PBEsol": 1.4, "RPBE": 1.2}}, "change_in_the_step's_energy_at_this_coverage_meV_per_ang": {"r²SCAN+rVV10": -18, "PBEsol": -22, "RPBE": -18}, "clean_step_energy_from_thicker_slabs_meV_per_ang": {"r²SCAN+rVV10": 126, "PBEsol": 133, "RPBE": 89}, "sites": [{"site": 1, "place": "on the terrace, in an fcc hollow", "nearest_atoms": "3 Pt of the terrace at 1.84 to 1.86 Å", "above_the_terrace's_plane_ang": 0.95, "energy_relative_to_the_lowest_on_the_terrace_eV": {"r²SCAN+rVV10": 0.06, "PBEsol": 0.0, "RPBE": 0.04}, "change_in_the_work_function_eV": {"PBEsol": -0.02}, "neighbours_from_the_guest_ang": ["Pt 0.00 1.60 -0.91", "Pt -1.42 -0.81 -0.90", "Pt 1.42 -0.81 -0.90", "Pt 0.00 -3.16 -0.90"]}, {"site": 2, "place": "on the terrace", "nearest_atoms": "1 Pt of the terrace at 1.55 Å", "above_the_terrace's_plane_ang": 1.66, "energy_relative_to_the_lowest_on_the_terrace_eV": {"r²SCAN+rVV10": 0.0, "PBEsol": 0.03, "RPBE": 0.0}, "change_in_the_work_function_eV": {"PBEsol": -0.06}}, {"site": 3, "place": "on the terrace, in an hcp hollow", "nearest_atoms": "3 Pt of the terrace at 1.85 to 1.86 Å", "above_the_terrace's_plane_ang": 0.99, "energy_relative_to_the_lowest_on_the_terrace_eV": {"r²SCAN+rVV10": 0.12, "PBEsol": 0.04, "RPBE": 0.09}, "change_in_the_work_function_eV": {"PBEsol": -0.02}}, {"site": 4, "place": "at the step", "nearest_atoms": "2 Pt of the edge at 1.75 Å", "beyond_the_edge_ang": 0.4, "above_the_edge_ang": 0.73, "energy_relative_to_the_lowest_on_the_terrace_eV": {"r²SCAN+rVV10": -0.15, "PBEsol": -0.19, "RPBE": -0.16}, "neighbours_from_the_guest_ang": ["Pt -1.40 -0.63 -0.85", "Pt 1.40 -0.63 -0.85", "Pt 0.00 -2.98 -0.76", "Pt 0.00 -1.16 -3.09"]}, {"site": 5, "place": "at the step", "nearest_atoms": "1 Pt of the edge at 1.57 Å", "beyond_the_edge_ang": 0.1, "above_the_edge_ang": 1.44, "energy_above_this_place's_lowest_in_the_relaxations_eV": {"PBEsol": 0.19}}, {"site": 6, "place": "at the step, in an fcc hollow", "nearest_atoms": "1 Pt of the terrace at 1.83 Å and 2 Pt of the foot at 1.86 Å", "beyond_the_edge_ang": 2.48, "above_the_edge_ang": -1.21, "energy_above_this_place's_lowest_in_the_relaxations_eV": {"PBEsol": 0.24}}, {"site": 7, "place": "at the step, in an fcc hollow", "nearest_atoms": "2 Pt of the terrace at 1.86 Å and 1 Pt of the edge at 1.88 Å", "beyond_the_edge_ang": -1.78, "above_the_edge_ang": 0.91, "energy_above_this_place's_lowest_in_the_relaxations_eV": {"PBEsol": 0.25}}, {"site": 8, "place": "at the step, in an hcp hollow", "nearest_atoms": "1 Pt of the foot at 1.83 Å and 2 Pt of the terrace at 1.87 Å", "beyond_the_edge_ang": 3.24, "above_the_edge_ang": -1.21, "energy_above_this_place's_lowest_in_the_relaxations_eV": {"PBEsol": 0.26}}], "clean_slab_in_PBEsol": {"work_function_eV": 5.72, "atom_of_the_terrace": {"neighbours_within_3.3_ang": 9, "filled_d_states'_centre_relative_to_the_Fermi_level_eV": -2.77}, "atom_of_the_foot": {"neighbours_within_3.3_ang": 10, "filled_d_states'_centre_relative_to_the_Fermi_level_eV": -2.79}, "atom_of_the_edge": {"neighbours_within_3.3_ang": 7, "filled_d_states'_centre_relative_to_the_Fermi_level_eV": -2.6}}, "bulk_lattices_ang": {"r²SCAN+rVV10": {"a": 3.935}, "PBEsol": {"a": 3.917}, "RPBE": {"a": 3.991}}, "doubts": ["This metal is nearly magnetic, and spin wasn't tried, so r²SCAN+rVV10's values may not be of its lowest state.", "Some of these results are doubtful; see the notes after them."], "notes_on_the_results": {"doubts": ["The single points leave forces of up to 0.40 eV/Å in r²SCAN+rVV10 and 0.57 eV/Å in RPBE, so relaxing further in those methods would change the energy more than usual."]}, "run_times": ["r²SCAN+rVV10 fit of a bulk lattice, in VASP (1 atoms): 153 s on 16 vCPUs (AMD EPYC).", "PBEsol fit of a bulk lattice, in VASP (1 atoms): 38 s on 16 vCPUs (AMD EPYC).", "RPBE fit of a bulk lattice, in VASP (1 atoms): 43 s on 16 vCPUs (AMD EPYC).", "PBEsol relaxation of a slab, in VASP (28 atoms): 949 s on 16 vCPUs (Intel Xeon).", "PBEsol relaxation of a slab, in VASP, 11 runs (85 atoms): 886 to 5,677 s each on 32 vCPUs (AMD EPYC, Intel Xeon).", "PBEsol relaxation of a slab, in VASP, which ended unfinished, 4 runs (85 atoms): 1,118 to 2,660 s each on 32 vCPUs (AMD EPYC, Intel Xeon).", "PBEsol single point of a slab, in VASP, 5 runs (84 to 85 atoms): 1,233 to 1,561 s each on 32 vCPUs (AMD EPYC).", "r²SCAN+rVV10 single point of a slab, in VASP, 4 runs (85 atoms): 1,648 to 4,814 s each on 32 vCPUs (AMD EPYC).", "RPBE single point of a slab, in VASP, 4 runs (85 atoms): 782 to 1,433 s each on 32 vCPUs (AMD EPYC, Intel Xeon)."]}